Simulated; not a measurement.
{"formula": "RaV2O6", "space_group": "C222", "property": "orbital make-up of the electronic states", "method": {"name": "r²SCAN, with Löwdin's projections of the states", "program": "our DFT code", "known_error": "In our tests on 61 crystals, our DFT code and VASP agreed within 0.05 eV on a centre and 1 point on a share nine times in ten, but another choice of orbitals often changes a share by 10 to 60% of itself, and typically moves a centre by 0.1 eV, or by 0.3 for an early metal's d and 0.7 for a metal's p."}, "notes": ["Our DFT code projects the states on free atoms' orbitals, made orthogonal by Löwdin's method, and our own script averages over energy, so counts and shares are approximate.", "A shell's centre is the mean energy of the middle 80% of its filled states, over all its element's atoms, and its marks are the means around their 10% and 90% points. Its count includes its share of the bonds, so a formally empty shell has one too.", "What a shell has below the lowest energy that is counted, as in the 2s bands of N, O and F, is left out, so its count can be short.", "Energies are from the valence-band top, and states are counted down to −12 eV. A shell may have gaps between its marks, so its centre is a mean and needn't be a level. Weight in a distant band can pull a mark far out, and the centre too.", "The shares of the highest filled and the lowest empty state are means over any states that are degenerate with them. Those within 0.3 eV can differ, since a flatter band nearby can outweigh that state.", "The rest of the states lies in shells that aren't named, such as most elements' outer s, or in no orbital, as between the atoms. Most metals' empty p shells aren't projected on, so their neighbours' counts and shares take in part of that weight.", "The empty d shell of Ra is projected on for the shares, and not for the counts.", "The d shell of Ra is wide enough to take in part of the neighbours' states, so its weight in the filled states can be too high.", "The values leave out spin–orbit coupling.", "The remaining notes are on the crystal's structure and ground state.", "Nearly all the compounds of Ra from which the hull is built are copies of like elements' compounds, so a missing competing phase is likelier than usual.", "In our tests on thirteen oxides of pentavalent V, the gap in r²SCAN was from 13% narrower than the measured one to 30% wider, and more often wider."], "values": {"filled_shells": {"V 3d": {"electrons_per_atom": 2.9, "centre_eV": -2.95, "lower_mark_eV": -4.2, "upper_mark_eV": -1.7}, "O 2p": {"electrons_per_atom": 4.8, "centre_eV": -1.93, "lower_mark_eV": -3.8, "upper_mark_eV": -0.4}}, "shares_within_0.3_eV_of_the_valence_band_top_percent": {"O 2p": 96, "Ra 6d": 1, "V 3d": 1, "the rest": 2}, "shares_within_0.3_eV_of_the_conduction_band_bottom_percent": {"V 3d": 76, "O 2p": 18, "Ra 6d": 2, "the rest": 4}, "shares_of_the_highest_filled_state_percent": {"O 2p": 97, "the rest": 3}, "shares_of_the_lowest_empty_state_percent": {"V 3d": 79, "O 2p": 15, "Ra 6d": 2, "the rest": 4}}, "structure": {"cell": {"a": 8.599, "b": 12.809, "c": 8.091}, "sites": [["Ra", "2a", 0, 0, 0], ["Ra", "4h", 0, 0.1634, 0.5], ["V", "4k", 0.25, 0.25, 0.9405], ["V", "8l", 0.1729, 0.4262, 0.2584], ["O", "4j", 0, 0.5, 0.2446], ["O", "8l", 0.0977, 0.2229, 0.8256], ["O", "8l", 0.1719, -0.0006, 0.7023], ["O", "8l", 0.1651, 0.3409, 0.4081], ["O", "8l", 0.2195, 0.365, 0.0655]], "relaxed_in": "r²SCAN", "starting_structure": "a guess, made by putting other elements into another crystal's structure, with its cell estimated from like compounds, by learned potentials and a fit to DFT's volumes"}, "ground_state": {"method": "r²SCAN", "program": "our DFT code", "energy_above_hull_meV_per_atom": 0, "magnetic_order": "none"}, "run_times": {"this_property": ["Our DFT code, r²SCAN single point with density of states, 2 runs (27 atoms, 48 k-points, 448-point k-mesh for the density of states): 2.1 to 3.3 min each on 16 vCPUs (Intel Xeon).", "Of these, the runs added for the analysis of the shells (methods run: r²SCAN) used 33 vCPU-minutes.", "Of these, the runs added for the analysis of the band edges (methods run: r²SCAN) used 53 vCPU-minutes.", "A calculation may also rest on runs that weren't added for it."]}}